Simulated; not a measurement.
{"material": "P6₃mc BeO(0001)A on P6₃/mmc LiO(0001)", "family": "junctions of semiconductors and insulators", "design": {"substrate": "LiO", "film": "BeO", "fit": 1}, "method": "One abrupt interface between two stoichiometric slabs in vacuum, at 0 K, with the film strained to the substrate. Each crystal was relaxed beforehand in r²SCAN+rVV10 in VASP. The learned potential PET-MAD ranked its faces and endings, and with D3 chose the arrangement, and but for a ferromagnet set the film's thinning and inner displacements and each slab's far face, which DFT holds as they are. r²SCAN+rVV10 in our DFT code (PAW, 480 eV, dipole correction) relaxed up to 6 Å on each side of the interface, and the same atoms of each slab alone, for up to three pairs of endings. The values are those of the pair with the highest work of separation less what its two cuts cost in the potential. Band edges are those of the unstrained bulk crystals in HSE06, plus any spin–orbit shift from r²SCAN in VASP, lined up by the atoms' potentials in each slab's middle, and followed to the interface along any field there.", "check_against_measurements": {"summary": "The valence offsets were compared with published measurements on 103 pairs, whatever face was measured, and the conduction offsets on 40, many of them derived from measured gaps. They were 0.91 and 0.93 eV off (root mean square). Half of the valence offsets were within 0.38 eV, but 19 missed by over 1 eV, and the worst by 3.9 eV. Sorted afterwards, those with a face that is said to be made neutral by a partly filled plane, or with a warning of a field, did no better than predicting no change, and those with a gap of over 6 eV were about 1.2 eV off. The work and the dipole are unchecked. About a fifth of the library was added after this comparison: most of its magnets, ordered alloys and semimetals, every crystal of over 24 atoms, and those with Pr, Nd or a noble gas.", "properties": {"valence offset": {"bar": "missed, with a mean error in a change of 0.92 eV, against a bar of 0.35 and 1.76 for predicting no change", "least_change_taken_as_resolved": "0.95 eV"}, "conduction offset": {"bar": "missed, with a mean error in a change of 0.70 eV, against a bar of 0.35 and 1.42 for predicting no change", "least_change_taken_as_resolved": "0.95 eV"}}}, "known_limit": "Where a line on other endings gives only their values, their warnings weren't printed. Such an ending may have a field, charge in its bands, next to no gap or rearranged atoms, as about half of those in a test of junctions did.", "warnings": ["LiO's bare levels, and so the dipole, are those of its partly filled plane, and may be far from a real surface's.", "Nothing tests whether the two crystals would react, or whether this interface could be grown. Other faces, endings or oxygen contents can give very different values."], "caution": "Some of these results are doubtful; see the notes after them.", "substrate": {"formula": "LiO", "space_group": "P6_3/mmc", "lattice_lengths_A": [3.1, 3.1, 7.562], "face": "(0001)", "cells_in_the_ending": 2, "outer_planes_before_relaxing": "Li, O₂ at 1.1 Å, Li₂ at 1.9 Å, O₂ at 2.7 Å", "hse06_gap_eV": 4.36, "spin_orbit_coupling_included": false, "bare_ionisation_energy_eV": 4.03, "bare_electron_affinity_eV": -0.33}, "film": {"formula": "BeO", "space_group": "P6_3mc", "lattice_lengths_A": [2.689, 2.689, 4.366], "face": "(0001)A", "cells_in_the_ending": 4, "outer_planes_before_relaxing": "Be₃, O₄ at 0.5 Å, Be₄ at 2.2 Å, O₄ at 2.7 Å", "hse06_gap_eV": 9.59, "spin_orbit_coupling_included": false, "bare_ionisation_energy_eV": 7.37, "bare_electron_affinity_eV": -2.22}, "fit": "8 cells of BeO(0001)A on 6 of LiO(0001), with [11-20] along [01-10], in 49.9 Å² and 264 atoms; the film is strained by −0.1% and −0.1% in the plane and +0.1% along its normal", "values": {"valence_offset_eV": -1.87, "conduction_offset_eV": 3.36, "work_of_separation_J_per_m2": 1.59, "shortest_distance_across_A": 1.84, "interface_dipole_eV": 1.47, "alignment": "straddling (type I), with the lower conduction edge in LiO and the higher valence edge in LiO"}, "standard_errors": {"valence_offset_eV": 0.23, "conduction_offset_eV": 0.23}, "definitions": {"valence_offset_eV": "The film's valence edge less the substrate's.", "conduction_offset_eV": "The film's conduction edge less the substrate's.", "work_of_separation_J_per_m2": "The energy to part the interface into two relaxed slabs, with the film still strained.", "shortest_distance_across_A": "The shortest distance between an atom of the substrate and one of the film.", "interface_dipole_eV": "How far joining raises the film's levels against the substrate's, from where a common vacuum level puts them.", "standard_errors": "Rough allowances for tied endings, a field in a slab or charge in r²SCAN's bands. They aren't statistical, and leave out the method's own error."}, "search": ["the learned potential PET-MAD, with D3's dispersion, relaxed 32 placings of 2 pairs of endings, and has a work of separation of 1.77 J/m² for this one", "LiO(0001) is made neutral by a partly filled outer plane, and ends, before relaxing and in 2 cells of its face, in Li, O₂ at 1.1 Å, Li₂ at 1.9 Å, O₂ at 2.7 Å", "BeO(0001)A is made neutral by a partly filled outer plane, and ends, before relaxing and in 4 cells of its face, in Be₃, O₄ at 0.5 Å, Be₄ at 2.2 Å, O₄ at 2.7 Å"], "other_endings": ["in the same DFT with BeO ending in O, Be₄ at 1.7 Å, O₄ at 2.2 Å, which ranks 1.45 J/m² behind: valence offset −5.31 eV, conduction offset −0.08 eV, dipole +0.51 eV and work of separation 0.60 J/m²"], "bonding": "shortest distance across 1.84 Å (Be–O, the film's atom first); contacts within 1.17 times their covalent radii and 0.7 Å of both atoms' shortest: Be–O 2.0 per nm² at 1.84 Å, O–Li 12.0 per nm² at 1.90–1.96 Å, Be–Li 6.0 per nm² at 2.23–2.34 Å", "structure": {"cell_A": [[-4.651, -2.685, 0.0], [4.651, -8.055, 0.0], [0.0, 0.0, 51.2]], "symbols": "Li O O Li Li O O Li Li O O Li Li O O Li Li O O Li Li O O Li Li O O Li Li O O Li Li O O Li Li O O Li Li O O Li Li O O Li Li O O Li Li O O Li Li O O Li Li O O Li Li O O Li Li O O Li Li O O Li Li O O Li Li O O Li Li O O Li Li O O Li Li O O Li Li O O Li Li O O Li Li O O Li Li O O Li Li O O Li Li O O Li Be O O O O Be Be Be Be O O O O Be Be Be Be O O O O Be Be Be Be O O O O Be Be Be Be O O O O Be Be Be Be O O O O Be Be Be Be O O O O Be Be Be Be O O O O Be Be Be Be O O O O Be Be Be Be O O O O Be Be Be Be O O O O Be Be Be Be O O O O Be Be Be Be O O O O Be Be Be Be O O O O Be Be Be Be O O O O Be Be Be Be O O O O Be Be Be Be O O O O Be Be Be Be O O O O Be Be Be", "substrate_atoms": 120, "positions_from_the_learned_potential_A": [[3.07, -5.39, 6.77], [0.07, -3.54, 7.51], [-1.59, -6.29, 7.35], [1.47, -4.53, 8.26], [0.09, -7.1, 8.04], [0.02, -3.57, 9.03], [-1.58, -6.28, 8.88], [-1.54, -8.05, 10.05], [-0.01, -5.38, 10.06], [1.55, -4.48, 11.17], [-0.0, -7.16, 11.17], [-0.0, -3.58, 11.94], [-1.55, -6.27, 11.94], [1.55, -4.48, 12.71], [-0.0, -7.16, 12.71], [-1.55, -8.06, 13.83], [-0.0, -5.37, 13.83], [-0.0, -3.58, 14.95], [-1.55, -6.27, 14.95], [1.55, -4.48, 15.72], [-0.0, -7.16, 15.72], [-0.0, -3.58, 16.49], [-1.55, -6.27, 16.49], [-1.55, -8.06, 17.61], [-0.0, -5.37, 17.61], [1.55, -4.48, 18.73], [-0.0, -7.16, 18.73], [-0.0, -3.58, 19.5], [-1.55, -6.27, 19.5], [1.55, -4.48, 20.25], [-0.0, -7.16, 20.25], [3.08, -5.36, 21.38], [-0.03, -5.35, 21.41], [0.01, -3.62, 22.55], [-1.56, -6.26, 22.41], [1.52, -4.49, 23.36], [-0.04, -7.06, 23.22], [-0.04, -3.55, 24.07], [-1.58, -6.29, 23.92], [-1.48, -7.85, 25.27], [1.52, -2.71, 6.77], [-1.48, -0.86, 7.51], [-3.14, -3.61, 7.35], [-0.08, -1.84, 8.26], [-1.46, -4.42, 8.04], [-1.53, -0.89, 9.03], [-3.13, -3.59, 8.88], [-3.09, -5.37, 10.05], [-1.56, -2.69, 10.06], [-0.0, -1.79, 11.17], [-1.55, -4.48, 11.17], [-1.55, -0.9, 11.94], [-3.1, -3.58, 11.94], [-0.0, -1.79, 12.71], [-1.55, -4.48, 12.71], [-3.1, -5.37, 13.83], [-1.55, -2.69, 13.83], [-1.55, -0.9, 14.95], [-3.1, -3.58, 14.95], [-0.0, -1.79, 15.72], [-1.55, -4.48, 15.72], [-1.55, -0.9, 16.49], [-3.1, -3.58, 16.49], [-3.1, -5.37, 17.61], [-1.55, -2.69, 17.61], [-0.0, -1.79, 18.73], [-1.55, -4.48, 18.73], [-1.55, -0.9, 19.5], [-3.1, -3.58, 19.5], [-0.0, -1.79, 20.25], [-1.55, -4.47, 20.25], [1.55, -2.71, 21.46], [-1.54, -2.7, 21.4], [-1.57, -0.91, 22.39], [-3.18, -3.62, 22.57], [-0.01, -1.8, 23.37], [-1.57, -4.49, 23.4], [3.07, -8.94, 23.89], [-3.06, -3.54, 24.09], [-1.5, -2.49, 25.31], [-0.03, -0.02, 6.77], [1.62, -6.23, 7.51], [-0.04, -8.98, 7.35], [3.02, -7.21, 8.26], [1.64, -9.79, 8.04], [1.57, -6.26, 9.03], [-0.03, -8.96, 8.88], [-4.64, -2.68, 10.05], [1.54, -8.06, 10.06], [3.1, -7.16, 11.17], [1.55, -9.85, 11.17], [1.55, -6.27, 11.94], [-0.0, -8.95, 11.94], [3.1, -7.16, 12.71], [1.55, -9.85, 12.71], [0.0, 0.0, 13.83], [1.55, -8.06, 13.83], [1.55, -6.27, 14.95], [-0.0, -8.95, 14.95], [3.1, -7.16, 15.72], [1.55, -9.85, 15.72], [1.55, -6.27, 16.49], [-0.0, -8.95, 16.49], [0.0, 0.0, 17.61], [1.55, -8.06, 17.61], [3.1, -7.16, 18.73], [1.55, -9.85, 18.73], [1.55, -6.27, 19.5], [-0.0, -8.95, 19.5], [3.1, -7.16, 20.25], [-3.1, -1.8, 20.25], [-0.02, -0.02, 21.38], [1.55, -8.06, 21.38], [1.54, -6.28, 22.47], [0.03, -8.93, 22.37], [3.23, -7.13, 23.24], [-3.13, -1.86, 23.24], [1.65, -6.31, 23.99], [0.05, -8.85, 23.88], [1.58, -8.08, 24.57], [-0.7, -6.47, 44.43], [-2.16, -6.47, 43.87], [-2.26, -3.78, 43.7], [0.03, -5.21, 43.85], [0.02, -2.36, 43.86], [-1.53, -2.53, 43.2], [-1.53, -5.04, 43.2], [-3.7, -3.79, 43.2], [0.85, -3.79, 43.47], [-1.48, -2.45, 41.59], [-1.49, -5.13, 41.59], [-3.81, -3.79, 41.59], [0.84, -3.79, 41.71], [-2.27, -6.48, 41.09], [-2.26, -3.78, 41.06], [0.07, -5.13, 41.09], [0.07, -2.45, 41.09], [-2.26, -6.48, 39.44], [-2.26, -3.79, 39.44], [0.07, -5.14, 39.44], [0.07, -2.45, 39.44], [-1.48, -2.45, 38.91], [-1.48, -5.14, 38.91], [-3.81, -3.79, 38.91], [0.84, -3.79, 38.91], [-1.48, -2.45, 37.26], [-1.48, -5.14, 37.26], [-3.81, -3.79, 37.26], [0.84, -3.79, 37.26], [-2.26, -6.48, 36.72], [-2.26, -3.79, 36.72], [0.07, -5.14, 36.72], [0.07, -2.45, 36.72], [-2.26, -6.48, 35.07], [-2.26, -3.79, 35.07], [0.07, -5.14, 35.07], [0.07, -2.45, 35.07], [-1.48, -2.45, 34.54], [-1.48, -5.14, 34.54], [-3.81, -3.79, 34.54], [0.84, -3.79, 34.54], [-1.48, -2.45, 32.88], [-1.48, -5.14, 32.88], [-3.81, -3.79, 32.88], [0.84, -3.79, 32.88], [-2.26, -6.48, 32.35], [-2.26, -3.79, 32.35], [0.07, -5.14, 32.35], [0.07, -2.45, 32.35], [-2.26, -6.48, 30.7], [-2.26, -3.79, 30.7], [0.07, -5.14, 30.7], [0.07, -2.45, 30.7], [-1.48, -2.45, 30.16], [-1.48, -5.14, 30.16], [-3.81, -3.79, 30.16], [0.84, -3.79, 30.16], [-1.48, -2.46, 28.51], [-1.48, -5.15, 28.51], [-3.8, -3.81, 28.53], [0.83, -3.79, 28.51], [-2.29, -6.5, 27.94], [-2.25, -3.79, 27.96], [0.06, -5.11, 28.03], [0.06, -2.45, 27.92], [-2.34, -6.46, 26.31], [-2.26, -3.86, 26.36], [0.05, -5.13, 26.32], [0.12, -2.4, 26.3], [-1.53, -5.18, 26.05], [-3.73, -3.83, 25.83], [0.8, -3.73, 25.86], [-0.7, -1.1, 44.43], [2.49, -9.15, 43.87], [2.39, -6.47, 43.7], [0.03, -10.58, 43.85], [0.02, -7.73, 43.86], [-1.53, -7.9, 43.2], [3.12, -7.72, 43.2], [0.95, -6.47, 43.2], [0.85, -9.16, 43.47], [-1.48, -7.82, 41.59], [3.16, -7.82, 41.59], [0.84, -6.48, 41.59], [0.84, -9.16, 41.71], [2.39, -9.16, 41.09], [2.39, -6.47, 41.06], [0.07, -10.5, 41.09], [0.07, -7.82, 41.09], [2.39, -9.16, 39.44], [2.39, -6.48, 39.44], [0.07, -10.51, 39.44], [0.07, -7.82, 39.44], [-1.48, -7.82, 38.91], [3.17, -7.82, 38.91], [0.84, -6.48, 38.91], [0.84, -9.16, 38.91], [-1.48, -7.82, 37.26], [3.17, -7.82, 37.26], [0.84, -6.48, 37.26], [0.84, -9.16, 37.26], [2.39, -9.16, 36.72], [2.39, -6.48, 36.72], [0.07, -10.51, 36.72], [0.07, -7.82, 36.72], [2.39, -9.16, 35.07], [2.39, -6.48, 35.07], [0.07, -10.51, 35.07], [0.07, -7.82, 35.07], [-1.48, -7.82, 34.54], [3.17, -7.82, 34.54], [0.84, -6.48, 34.54], [0.84, -9.16, 34.54], [-1.48, -7.82, 32.88], [3.17, -7.82, 32.88], [0.84, -6.48, 32.88], [0.84, -9.16, 32.88], [2.39, -9.16, 32.35], [2.39, -6.48, 32.35], [0.07, -10.51, 32.35], [0.07, -7.82, 32.35], [2.39, -9.16, 30.7], [2.39, -6.48, 30.7], [0.07, -10.51, 30.7], [0.07, -7.82, 30.7], [-1.48, -7.82, 30.16], [3.17, -7.82, 30.16], [0.84, -6.48, 30.16], [0.84, -9.16, 30.16], [-1.49, -7.82, 28.51], [3.17, -7.83, 28.5], [0.84, -6.47, 28.51], [0.83, -9.17, 28.47], [2.43, -9.21, 28.0], [2.4, -6.45, 27.99], [0.09, -10.56, 28.07], [0.03, -7.77, 27.98], [2.35, -9.12, 26.34], [2.39, -6.54, 26.36], [0.09, -10.54, 26.36], [0.14, -7.79, 26.32], [3.19, -7.84, 26.25], [0.87, -6.44, 26.07], [0.82, -9.17, 26.37]], "relaxed_positions_A": [[3.07, -5.39, 6.77], [0.07, -3.54, 7.51], [-1.59, -6.29, 7.35], [1.47, -4.53, 8.26], [0.09, -7.1, 8.04], [0.02, -3.57, 9.03], [-1.58, -6.28, 8.88], [-1.54, -8.05, 10.05], [-0.01, -5.38, 10.06], [1.55, -4.48, 11.17], [0.0, -7.16, 11.17], [0.0, -3.58, 11.94], [-1.55, -6.27, 11.94], [1.55, -4.48, 12.71], [0.0, -7.16, 12.71], [-1.55, -8.06, 13.83], [0.0, -5.37, 13.83], [0.0, -3.58, 14.95], [-1.55, -6.27, 14.95], [1.55, -4.48, 15.72], [0.0, -7.16, 15.72], [0.0, -3.58, 16.49], [-1.55, -6.27, 16.49], [-1.55, -8.06, 17.61], [0.0, -5.37, 17.61], [1.55, -4.48, 18.73], [0.0, -7.16, 18.73], [0.0, -3.58, 19.5], [-1.55, -6.27, 19.5], [1.55, -4.48, 20.26], [-0.0, -7.16, 20.26], [3.09, -5.35, 21.36], [-0.03, -5.34, 21.4], [0.01, -3.61, 22.59], [-1.57, -6.23, 22.48], [1.54, -4.47, 23.36], [-0.08, -7.06, 23.22], [-0.04, -3.54, 24.12], [-1.58, -6.26, 24.0], [-1.47, -7.87, 25.27], [1.52, -2.71, 6.77], [-1.48, -0.86, 7.51], [-3.14, -3.61, 7.35], [-0.08, -1.84, 8.26], [-1.46, -4.42, 8.04], [-1.53, -0.89, 9.03], [-3.13, -3.59, 8.88], [-3.09, -5.37, 10.05], [-1.56, -2.69, 10.06], [0.0, -1.79, 11.17], [-1.55, -4.48, 11.17], [-1.55, -0.9, 11.94], [-3.1, -3.58, 11.94], [0.0, -1.79, 12.71], [-1.55, -4.48, 12.71], [-3.1, -5.37, 13.83], [-1.55, -2.69, 13.83], [-1.55, -0.9, 14.95], [-3.1, -3.58, 14.95], [0.0, -1.79, 15.72], [-1.55, -4.48, 15.72], [-1.55, -0.9, 16.49], [-3.1, -3.58, 16.49], [-3.1, -5.37, 17.61], [-1.55, -2.69, 17.61], [0.0, -1.79, 18.73], [-1.55, -4.48, 18.73], [-1.55, -0.9, 19.5], [-3.1, -3.58, 19.5], [-0.0, -1.79, 20.26], [-1.55, -4.47, 20.26], [1.55, -2.7, 21.44], [-1.53, -2.69, 21.38], [-1.56, -0.89, 22.43], [-3.19, -3.61, 22.62], [-0.02, -1.8, 23.36], [-1.57, -4.47, 23.39], [3.08, -8.94, 23.94], [-3.04, -3.54, 24.14], [-1.49, -2.52, 25.3], [-0.03, -0.02, 6.77], [1.62, -6.23, 7.51], [-0.04, -8.98, 7.35], [3.02, -7.21, 8.26], [1.64, -9.79, 8.04], [1.57, -6.26, 9.03], [-0.03, -8.96, 8.88], [-4.64, -2.68, 10.05], [1.54, -8.06, 10.06], [3.1, -7.16, 11.17], [1.55, -9.85, 11.17], [1.55, -6.27, 11.94], [0.0, -8.95, 11.94], [3.1, -7.16, 12.71], [1.55, -9.85, 12.71], [0.0, 0.0, 13.83], [1.55, -8.06, 13.83], [1.55, -6.27, 14.95], [0.0, -8.95, 14.95], [3.1, -7.16, 15.72], [1.55, -9.85, 15.72], [1.55, -6.27, 16.49], [0.0, -8.95, 16.49], [0.0, 0.0, 17.61], [1.55, -8.06, 17.61], [3.1, -7.16, 18.73], [1.55, -9.85, 18.73], [1.55, -6.27, 19.5], [0.0, -8.95, 19.5], [3.1, -7.16, 20.26], [-3.1, -1.8, 20.26], [-0.02, -0.02, 21.36], [1.55, -8.06, 21.37], [1.53, -6.28, 22.57], [0.03, -8.92, 22.41], [3.24, -7.12, 23.24], [-3.13, -1.86, 23.23], [1.67, -6.28, 24.09], [0.04, -8.83, 23.93], [1.59, -8.07, 24.51], [-0.69, -6.5, 44.44], [-2.15, -6.49, 43.88], [-2.25, -3.81, 43.71], [0.04, -5.24, 43.87], [0.03, -2.39, 43.87], [-1.52, -2.56, 43.22], [-1.52, -5.06, 43.21], [-3.69, -3.81, 43.22], [0.86, -3.82, 43.48], [-1.47, -2.47, 41.61], [-1.48, -5.16, 41.6], [-3.8, -3.82, 41.61], [0.85, -3.82, 41.73], [-2.26, -6.5, 41.1], [-2.25, -3.81, 41.07], [0.08, -5.15, 41.11], [0.08, -2.48, 41.11], [-2.25, -6.51, 39.46], [-2.25, -3.82, 39.46], [0.07, -5.16, 39.46], [0.07, -2.48, 39.46], [-1.48, -2.48, 38.92], [-1.48, -5.16, 38.92], [-3.8, -3.82, 38.92], [0.85, -3.82, 38.92], [-1.48, -2.48, 37.27], [-1.48, -5.16, 37.27], [-3.8, -3.82, 37.27], [0.85, -3.82, 37.27], [-2.25, -6.51, 36.74], [-2.25, -3.82, 36.74], [0.07, -5.16, 36.74], [0.07, -2.48, 36.74], [-2.25, -6.51, 35.08], [-2.25, -3.82, 35.08], [0.07, -5.16, 35.08], [0.07, -2.48, 35.08], [-1.48, -2.48, 34.55], [-1.48, -5.16, 34.55], [-3.8, -3.82, 34.55], [0.85, -3.82, 34.55], [-1.48, -2.48, 32.9], [-1.48, -5.16, 32.9], [-3.8, -3.82, 32.9], [0.85, -3.82, 32.9], [-2.25, -6.51, 32.36], [-2.25, -3.82, 32.36], [0.07, -5.16, 32.36], [0.07, -2.48, 32.36], [-2.25, -6.51, 30.71], [-2.25, -3.82, 30.71], [0.07, -5.16, 30.71], [0.07, -2.48, 30.71], [-1.48, -2.48, 30.18], [-1.48, -5.16, 30.18], [-3.8, -3.82, 30.18], [0.85, -3.82, 30.18], [-1.47, -2.48, 28.54], [-1.47, -5.18, 28.54], [-3.79, -3.83, 28.56], [0.84, -3.82, 28.54], [-2.28, -6.52, 27.94], [-2.24, -3.83, 27.96], [0.06, -5.14, 28.02], [0.07, -2.47, 27.93], [-2.34, -6.49, 26.34], [-2.24, -3.9, 26.38], [0.06, -5.16, 26.33], [0.13, -2.42, 26.33], [-1.52, -5.22, 25.98], [-3.71, -3.85, 25.83], [0.8, -3.76, 25.85], [-0.69, -1.13, 44.44], [2.5, -9.18, 43.88], [2.4, -6.49, 43.71], [0.04, -10.61, 43.87], [0.03, -7.76, 43.87], [-1.52, -7.93, 43.22], [3.13, -7.75, 43.21], [0.96, -6.5, 43.22], [0.86, -9.19, 43.48], [-1.47, -7.84, 41.61], [3.17, -7.84, 41.6], [0.85, -6.5, 41.61], [0.85, -9.19, 41.73], [2.39, -9.19, 41.1], [2.4, -6.49, 41.07], [0.08, -10.52, 41.11], [0.08, -7.85, 41.11], [2.4, -9.19, 39.46], [2.4, -6.51, 39.46], [0.07, -10.53, 39.46], [0.07, -7.85, 39.46], [-1.48, -7.85, 38.92], [3.17, -7.85, 38.92], [0.85, -6.51, 38.92], [0.85, -9.19, 38.92], [-1.48, -7.85, 37.27], [3.17, -7.85, 37.27], [0.85, -6.51, 37.27], [0.85, -9.19, 37.27], [2.4, -9.19, 36.74], [2.4, -6.51, 36.74], [0.07, -10.53, 36.74], [0.07, -7.85, 36.74], [2.4, -9.19, 35.08], [2.4, -6.51, 35.08], [0.07, -10.53, 35.08], [0.07, -7.85, 35.08], [-1.48, -7.85, 34.55], [3.17, -7.85, 34.55], [0.85, -6.51, 34.55], [0.85, -9.19, 34.55], [-1.48, -7.85, 32.9], [3.17, -7.85, 32.9], [0.85, -6.51, 32.9], [0.85, -9.19, 32.9], [2.4, -9.19, 32.36], [2.4, -6.51, 32.36], [0.07, -10.53, 32.36], [0.07, -7.85, 32.36], [2.4, -9.19, 30.71], [2.4, -6.51, 30.71], [0.07, -10.53, 30.71], [0.07, -7.85, 30.71], [-1.48, -7.85, 30.18], [3.17, -7.85, 30.18], [0.85, -6.51, 30.18], [0.85, -9.19, 30.18], [-1.48, -7.84, 28.54], [3.18, -7.86, 28.54], [0.85, -6.49, 28.54], [0.84, -9.19, 28.52], [2.42, -9.23, 28.0], [2.41, -6.48, 27.99], [0.09, -10.58, 28.07], [0.04, -7.8, 27.97], [2.35, -9.15, 26.36], [2.41, -6.57, 26.39], [0.09, -10.56, 26.38], [0.16, -7.81, 26.33], [3.2, -7.87, 26.2], [0.89, -6.45, 26.0], [0.82, -9.19, 26.27]], "largest_force_eV_per_A": 0.036}, "notes_on_the_results": {"warnings": ["The slab of BeO carries a field, by which its levels are put 1.52 eV higher at the interface than in its middle. The values are less sure for that.", "Alone, the slab of BeO has states deep in its gap, as a face that isn't fully reconstructed does. Its bare levels, the dipole and the work may therefore be far from a real surface's.", "The interface has rearranged, moving an atom of Li in LiO by 2.9 Å. The work includes that, and another search could end elsewhere."]}, "run_times": ["structure search with the learned potential PET-MAD and D3 (264 atoms): 915 s on 16 vCPUs (AMD EPYC).", "r²SCAN+rVV10 potentials and edges of a bulk crystal in our DFT code, 2 runs (4 to 8 atoms): 3 to 4 s each on 16 vCPUs (AMD EPYC).", "HSE06 band edges of a bulk crystal in our DFT code, 2 runs (4 to 8 atoms): 3 to 4 s each on 16 vCPUs (AMD EPYC).", "r²SCAN+rVV10 relaxation of a slab in our DFT code (264 atoms): 1,052 s on 16 vCPUs (Intel Xeon).", "r²SCAN+rVV10 single point of a slab in our DFT code, 5 runs (120 to 264 atoms): 31 to 295 s each on 16 vCPUs (AMD EPYC, Intel Xeon).", "r²SCAN+rVV10 relaxation of a slab in our DFT code, 4 runs (120 to 264 atoms): 66 to 781 s each on 16 vCPUs (AMD EPYC, Intel Xeon)."]}